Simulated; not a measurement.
{"formula": "SrGdAl3O7", "space_group": "Cmm2", "property": "refractive index and optical absorption", "method": {"name": "r²SCAN by independent particles, moved to HSE06's gap, without excitons, local fields, phonons or spin–orbit coupling", "program": "dft", "known_error": "We have no test on magnets, and in our tests on 54 other crystals with direct gaps over 1.2 eV, it missed the refractive index measured below the gap by 3% on average."}, "notes": ["In a magnet one shift for all transitions is crude, and those within an ion's own shell, which colour many such crystals, are missing. r²SCAN misplaces the f levels of Gd, so the transitions from or to them are unreliable.", "Coordinates of k are in the reciprocal axes of the conventional cell.", "The remaining notes are on the crystal's structure and ground state.", "The gap in r²SCAN is typically 20 to 30% too narrow, by our tests.", "r²SCAN can choose the wrong magnetic order, or give one to a crystal that really has none."], "caution": "The crystal's structure or ground state is in some doubt; see the notes after the results.", "values": {"refractive_index_at_long_wavelengths": 1.71, "electronic_permittivity": 2.93, "refractive_index_at_589_nm": 1.73, "refractive_index_at_589_nm_by_polarisation": {"along a": 1.74, "along b": 1.72, "along c": 1.72}, "birefringence_at_long_wavelengths": 0.027, "birefringence_at_589_nm": 0.028, "abbe_number": 59, "onset_of_direct_absorption_at_1_per_μm_eV": 6.34, "onset_above_band_gap_eV": 0.39, "onset_of_direct_absorption_at_10_per_μm_eV": 6.98, "direct_absorption_at_589_nm_per_μm": 0, "efficiency_of_an_ideal_solar_cell_0.5_μm_thick_by_direct_absorption_percent": 0.0}, "structure": {"cell": {"a": 10.979, "b": 11.11, "c": 5.143}, "sites": [["Sr", "4e", 0, 0.1612, 0], ["Gd", "4d", 0.3395, 0, 0.0239], ["Al", "4c", 0.25, 0.25, 0.5025], ["Al", "4d", 0.1481, 0, 0.4699], ["Al", "4e", 0, 0.3594, 0.5489], ["O", "2a", 0, 0, 0.3545], ["O", "2b", 0, 0.5, 0.7067], ["O", "4d", 0.159, 0, 0.8043], ["O", "4e", 0, 0.3724, 0.2116], ["O", "8f", 0.1258, 0.2905, 0.6956], ["O", "8f", 0.2185, 0.1226, 0.307]], "relaxed_in": "r²SCAN", "starting_structure": "a guess, made by putting other elements into another crystal's structure, and relaxing or resizing it with learned potentials"}, "ground_state": {"method": "r²SCAN", "program": "dft", "energy_above_hull_meV_per_atom": 11, "magnetic_order": "antiferromagnetic", "kind_of_order_is_decided_in_this_method": false}, "notes_on_the_results": {"notes": ["Every transition is moved up by 1.37 eV, which makes the least direct gap 6.18 eV, as in HSE06. The band gap in HSE06 is 5.95 eV, and without phonons nothing is absorbed between the two.", "The transition across r²SCAN's least direct gap, at a point near k = (0.68, 0, 0.5), is forbidden or nearly so: its Kane energy 2|p|²/m is under 0.01 eV. The first transition at that point whose mean Kane energy is 1 eV or more lies 2.51 eV higher.", "The polarisations' onsets lie close together: their spread, from where one reaches 1 per μm to where all do, is 0.07 eV.", "Up to 13 eV, the mean ε₂, smoothed by 0.1 eV, has a peak of 3.9 at 10.2 eV.", "The onsets share the error of HSE06's gap. In our tests on crystals other than halides to which it gave 4 to 6 eV, HSE06 missed 14 measured band gaps by 0.4 eV on average, nearly always too narrow, and 28 edges of absorption by as much, either way.", "The remaining notes are on the crystal's structure and ground state.", "The magnetic order is undecided, since the lowest states are too close to rank with confidence."]}, "run_times": {"this_property": ["HSE06 single point with band energies (24 atoms, 16 k-points, bands at 1 k-point, spin-polarised): 46 s on 16 vCPUs (Intel Xeon).", "r²SCAN single point with independent-particle optics (24 atoms, 128 k-points, 182 bands, k·p interpolation between the k-points, spin-polarised): 2.4 min on 16 vCPUs (Intel Xeon).", "r²SCAN single point with independent-particle optics (24 atoms, 128 k-points, 1 k-point for the optics, 79 empty bands, spin-polarised): 57 s on 16 vCPUs (AMD EPYC).", "Together these used 66 vCPU-minutes."]}}